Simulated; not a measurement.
{"reaction": "MoOCl4 + AlH(CH3)2 → MoH(O)Cl3 + Al(CH3)2Cl", "what": "Exchange of ligands in the gas: Cl on Mo changes places with H on the Al of AlH(CH3)2.", "about": "One reaction of two uncharged molecules in the gas. The first is a precursor for atomic layer or chemical vapour deposition, a fragment of one or the product of its earlier exchanges, and the other a co-reactant, etchant, by-product or radical that it may meet. Such reactions run where doses overlap, and are only analogues of those on a surface. The reaction was listed by rule, so the same pair may react faster in another way, and its molecules may never have been made. Each is taken as a monomer, though some, such as BH3 and many of Al's, dimerise. Formulas show which atoms are joined, and no multiple bonds.", "method": {"program": "PySCF 2.15.1, in Gaussian basis sets with density fitting. Elements beyond Kr have scalar-relativistic core potentials, and lighter ones no relativity.", "search": "The learned potential OrbMol-v2 searched each molecule's shapes, conformers and spins. It sought the path from random guesses with the bonds half made, and by drawing the free molecules together, and followed each saddle down on both sides. Isomers of one complex are taken to interconvert freely.", "structures": "The lowest few forms of each molecule and the lowest path's saddles were relaxed in ωB97X-D3(BJ), in def2-TZVP with def2-SVP on C and H. So were that path's intermediates, and the reactants' complex and the deepest one where the potential binds them by over 34 kJ/mol, in one whole spin. That functional also gave the harmonic vibrations (by finite differences), the dipoles, the Mayer bond orders and the Hirshfeld charges, whose free atoms are spherical, spin-restricted Hartree–Fock ones. A structure that is marked as repeated is ωB97X-V's instead, as are its vibrations.", "energies": "Single points on those structures in def2-TZVPD, with no counterpoise correction. ωB97M-V is the main method, and each molecule has the spin that is lowest in it. Open shells are unrestricted, and so is a singlet saddle, pair's complex or molecule with a partly filled d shell, where ωB97X-D3(BJ) finds that lower. Those states were tested for stability only in that functional, from which the others start. The d⁰ molecules of Cr, Ru and Os were tested too, unless a doubt says otherwise, but are taken as open shells only where all four functionals prefer that by 8 kJ/mol or more, since exact exchange favours it. Other singlet molecules are restricted and untested. r²SCAN has no exact exchange, and usually puts barriers too low. Spin–orbit coupling is left out, but for the levels of free O, OH and halogen atoms, which are from separate first-order PBE0 runs in our DFT code.", "CCSD(T)": "On restricted Hartree–Fock orbitals with a frozen core, in def2-TZVPP, plus MP2's change on going to def2-QZVPP. It isn't extrapolated to a complete basis. Transition metals' outer s and p shells, and the d shells of Ga to Br and In to I, are correlated in these valence bases with no counterpoise correction, which overbinds their saddles and complexes (by up to 26 kJ/mol, or 39%, in a few tests in MP2).", "thermal_terms": "Ideal gases at 1 bar, of rigid rotors with unscaled harmonic vibrations, each in one conformer. The entropy of modes under about 100 cm⁻¹ is damped by Grimme's formula. All the methods share these terms.", "rates": "Transition-state theory from the free reactants over each saddle, with Eckart's tunnelling. That is in series with their meeting, as hard spheres 5 Å across, and with the products' parting, by detailed balance with such a meeting (or for a single product, with its falling apart at kT/h). They're forward rates, in the limit of high pressure, with any complex in a steady state. An error of 10 kJ/mol changes one eightfold at 300 °C. The shared entropies' error can be tenfold too, and isn't in the spread."}, "known_errors": ["Against measurements on small molecules, ωB97M-V missed three of our five marks. Its reaction enthalpies are off by 7 kJ/mol on average (8%) in 27 cases with no transition metal, which passed, and by 20 (24%) in 14 with one, which missed. Its 16 rates of abstraction are off threefold on average, which passed. Its 12 other rates are off twentyfold, and their changes between like cases by 106%, which missed. The worst are its only two of transition metals: Ti(NMe2)4 with NH3 is ten million times too slow, for no known reason, and Fe(CO)4 with H2, which changes spin, 20,000 times too fast. Its 20 activation energies are off by 7 kJ/mol (42%), which missed. In that order CCSD(T), which lacks that Ti case, is off by 6%, 16%, elevenfold, eightfold and 21%. Four more cases have no calculated rate. Nearly all the rates are of silanes and germanes, and none is of Mo, W, Ru, Rh or Ir, nor of an exchange between centres, a silylation, an addition to an oxo or a transfer of O.", "In 47 random cases with a rate, most of them small, a separate search from other random starts gave one over ten times higher in 1 (2%), by 300,000 times, and over ten times lower in 2.", "DFT refines only the potential's lowest saddle for a stage, unless that fails. "], "molecules": {"MoOCl4": {"spin": "singlet", "reacting_bonds": ["Mo–Cl 2.27 Å, order 1.09"], "charges_e": ["Mo +0.82"], "dipole_D": 0.01, "symmetry_number": 4}, "AlH(CH3)2": {"spin": "singlet", "reacting_bonds": ["Al–H 1.59 Å, order 0.94"], "charges_e": ["Al +0.55"], "dipole_D": 0.75, "symmetry_number": 2}, "MoH(O)Cl3": {"spin": "singlet", "reacting_bonds": ["Mo–H 1.66 Å, order 0.90"], "charges_e": ["Mo +0.76"], "dipole_D": 0.32, "symmetry_number": 1}, "Al(CH3)2Cl": {"spin": "singlet", "reacting_bonds": ["Al–Cl 2.11 Å, order 1.14"], "charges_e": ["Al +0.58"], "dipole_D": 2.18, "symmetry_number": 2}}, "reaction_enthalpy_at_298_K_kJ_mol": {"ωB97M-V": -132.4, "PW6B95-D3(BJ)": -117.0, "PBE0-D3(BJ)": -119.1, "r²SCAN-D4": -107.9, "CCSD(T)": -124.5, "range": "24.5 kJ/mol, 20% of their mean size", "signs": "agree"}, "of_which_zero_point_kJ_mol": 5.7, "reaction_entropy_at_298_K_J_mol_K": 17.6, "ωB97M-V_reaction_free_energy_at_1_bar_kJ_mol": {"100 °C": -139.0, "200 °C": -140.8, "300 °C": -142.5, "400 °C": -144.2}, "paths": [{"whole_spin": "singlet", "tries": 64, "path": "The lowest found. A lower one may exist.", "stages": [{"no_barrier": "On the potential the free reactants can fall together into an intermediate with both the old and the new bonds with no barrier. ωB97X-D3(BJ) single points at 26 places on that approach, from +4 to -130 kJ/mol over those molecules in their lowest spins, show none over 4 kJ/mol, though one between two of them wouldn't show, and that functional and basis tend to bind more than ωB97M-V does."}, {"saddle_between": "an intermediate with both the old and the new bonds and the products' complex, by descents in DFT", "imaginary_mode_cm-1": "85i", "enthalpy_over_the_free_reactants_at_298_K_kJ_mol": {"ωB97M-V": -109.9, "PW6B95-D3(BJ)": -114.1, "PBE0-D3(BJ)": -112.1, "r²SCAN-D4": -108.4, "CCSD(T)": -110.0, "range": "5.7 kJ/mol, 5% of their mean size", "signs": "agree"}, "of_which_zero_point_kJ_mol": 9.9, "entropy_at_298_K_J_mol_K": -184.5, "parting": ["Mo–Cl 2.94 Å, order 0.33", "Al–H 1.82 Å, order 0.21"], "forming": ["Mo–H 1.76 Å, order 0.66", "Al–Cl 2.18 Å, order 0.86"], "other_bonds_between_the_two": ["Mo–Al 3.26 Å, order 0.15"], "charge_on_the_first_reactants_atoms_e": 0.05, "structure_Å": "Mo 0.00 0.00 0.00; Cl 0.26 2.01 0.99; Cl 1.38 -1.04 2.38; Cl 0.81 -1.84 -1.02; Cl -1.03 0.79 -1.79; O -1.14 -0.67 0.97; Al 3.02 -0.22 1.21; C 4.08 -1.52 0.23; H 3.60 -2.51 0.18; H 5.06 -1.65 0.72; H 4.28 -1.18 -0.80; C 3.68 1.51 1.82; H 4.60 1.36 2.40; H 3.94 2.16 0.97; H 2.96 2.04 2.45; H 1.74 0.25 0.00"}], "lowest_complexes_found": [{"what": "the products' complex", "enthalpy_over_the_free_reactants_at_298_K_kJ_mol": {"ωB97M-V": -200.2, "PW6B95-D3(BJ)": -186.7, "PBE0-D3(BJ)": -184.1, "r²SCAN-D4": -168.4, "range": "31.8 kJ/mol, 17% of their mean size", "signs": "agree"}, "entropy_at_298_K_J_mol_K": -166.5, "parting": ["Mo–Cl 2.70 Å, order 0.47", "Al–H 3.25 Å, order 0.00"], "forming": ["Mo–H 1.66 Å, order 0.91", "Al–Cl 2.24 Å, order 0.70"], "other_bonds_between_the_two": ["Cl–Al 2.34 Å, order 0.51"], "charge_on_the_first_reactants_atoms_e": 0.01}, {"what": "the reactants' complex", "enthalpy_over_the_free_reactants_at_298_K_kJ_mol": {"ωB97M-V": -37.0, "PW6B95-D3(BJ)": -44.6, "PBE0-D3(BJ)": -38.7, "r²SCAN-D4": -36.4, "range": "8.2 kJ/mol, 21% of their mean size", "signs": "agree"}, "entropy_at_298_K_J_mol_K": -179.4, "parting": ["Mo–Cl 2.46 Å, order 0.69", "Al–H 1.59 Å, order 0.95"], "forming": ["Mo–H 4.09 Å, order 0.00", "Al–Cl 2.32 Å, order 0.49"], "other_bonds_between_the_two": ["Mo–C 2.62 Å, order 0.40"], "charge_on_the_first_reactants_atoms_e": 0.21}]}], "rates": {"°C": [100, 200, 300, 400], "log10_rate_constant_cm3_per_molecule_and_s": {"ωB97M-V": [-9.5, -9.4, -9.4, -9.4], "PW6B95-D3(BJ)": [-9.5, -9.4, -9.4, -9.4], "PBE0-D3(BJ)": [-9.5, -9.4, -9.4, -9.4], "r²SCAN-D4": [-9.5, -9.4, -9.4, -9.4], "CCSD(T)": [-9.5, -9.4, -9.4, -9.4], "range": [0.0, 0.0, 0.0, 0.0]}, "ωB97M-V_log10_chance_per_collision": [0.0, 0.0, 0.0, 0.0], "ωB97M-V_limited_at_300_°C_by": "the reactants' meeting, so this is only a ceiling, and the need to line up can make the real rate far lower", "ωB97M-V_tunnelling_factor_at_the_highest_saddle": [1.0, 1.0, 1.0, 1.0]}, "doubts": ["Some of these results are doubtful; see the notes after them."], "notes_on_the_results": {"doubts": ["DFT didn't confirm the potential's lowest saddle for a stage of the singlet path, so the one given is from its next, which was up to 39 kJ/mol higher.", "Its highest saddle lies below the free reactants in electronic energy, where transition-state theory overstates the rate."]}, "run_times": ["search over shapes, conformers and spins, with the learned potential OrbMol-v2, 4 runs (6 to 10 atoms): 15 to 31 s each on 4 vCPUs (AMD EPYC).", "ωB97X-D3(BJ) relaxations and vibrations, and single points in four functionals, in PySCF, 2 runs (6 atoms): 203 to 326 s each on 8 vCPUs (AMD EPYC).", "ωB97X-D3(BJ) relaxations and vibrations, and single points in four functionals, in PySCF, 2 runs (10 atoms): 106 to 141 s each on 4 vCPUs (AMD EPYC).", "search for a reaction's path, with the learned potential OrbMol-v2 (16 atoms): 400 s on 16 vCPUs (AMD EPYC).", "ωB97X-D3(BJ) single points along a path, in PySCF (16 atoms): 455 s on 16 vCPUs (Intel Xeon).", "ωB97X-D3(BJ) saddle search and vibrations, and single points in four functionals, in PySCF (16 atoms): 10,571 s on 16 vCPUs (AMD EPYC).", "ωB97X-D3(BJ) relaxation of a complex, its vibrations, and single points in four functionals, in PySCF, 3 runs (16 atoms): 1,494 to 1,961 s each on 16 vCPUs (AMD EPYC).", "ωB97X-V relaxation of a complex, its vibrations, and single points in four functionals, in PySCF (16 atoms): 2,379 s on 32 vCPUs (AMD EPYC).", "CCSD(T) in a triple-zeta basis, and MP2 in that and a quadruple-zeta one, in PySCF (16 atoms): 6,932 s on 32 vCPUs (AMD EPYC).", "CCSD(T) in a triple-zeta basis, and MP2 in that and a quadruple-zeta one, in PySCF, 3 runs (6 to 10 atoms): 167 to 504 s each on 8 vCPUs (AMD EPYC).", "CCSD(T) in a triple-zeta basis, and MP2 in that and a quadruple-zeta one, in PySCF (10 atoms): 158 s on 4 vCPUs (AMD EPYC)."]}